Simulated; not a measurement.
{"material": "amorphous Si₅₂Mg₄₃Y₅ oxide", "family": "silicate, aluminate and oxynitride glasses", "design": {"Al": 0, "Mg": 43, "Sr": 0, "La": 0, "Y": 5, "Sc": 0, "Ta": 0, "Ti": 0, "nitrogen": 0}, "nominal_atomic_percent": {"Si": 20.43, "Mg": 16.9, "Y": 1.97, "O": 60.71}, "method": "One small cell of this glass, which a learned potential quenched from the melt. r²SCAN in the DFT code relaxed the atoms without spin, in a cell whose volume the potential had set, and HSE06 was run on the result. A gap lies between a cell's highest filled and lowest empty levels at Γ, so tail and defect states count. The formation energy is from the elements' crystals and O₂ and N₂ molecules, with no correction. The quench is many orders of magnitude faster than any real melt's, and the glass has no hydrogen or pores, so a deposited film may be denser or lighter. This composition may crystallise or unmix when it is really melted.", "check_against_measurements": "None of these values has been checked against measurements.", "atoms_in_the_cell": {"Mg": 14, "O": 49, "Si": 16, "Y": 2}, "shows_crystalline_order": false, "formation_energy_ev_per_atom": -2.989, "r2scan_gap_ev": 3.976, "hse06_gap_ev": 5.067, "relaxation": {"converged": true, "steps": 7, "energy_change_ev": -0.096, "largest_force_left_ev_per_angstrom": 0.053}, "structure_from_the_learned_potential": {"cubic_cell_side_angstrom": 10.133, "positions_angstrom": {"Mg": [[3.6, 9.413, 0.31], [5.331, 3.351, 6.856], [7.994, 9.607, 3.16], [7.882, 2.905, 8.837], [2.227, 5.643, 10.11], [9.649, 4.52, 3.852], [6.216, 7.749, 0.166], [0.02, 9.816, 5.971], [2.275, 4.609, 2.564], [3.372, 2.588, 0.304], [9.72, 7.137, 4.554], [8.385, 9.825, 0.119], [0.461, 3.036, 6.611], [4.884, 0.362, 5.663]], "O": [[8.082, 6.341, 1.012], [5.985, 7.914, 6.325], [0.011, 7.545, 7.973], [8.419, 8.763, 6.634], [4.164, 4.355, 5.649], [5.149, 9.377, 9.05], [9.198, 5.483, 5.434], [6.12, 3.867, 8.56], [0.462, 7.014, 0.313], [0.733, 1.038, 7.339], [2.445, 0.995, 9.638], [4.658, 8.029, 1.37], [5.004, 5.96, 3.173], [5.273, 6.405, 9.131], [3.438, 9.139, 6.027], [5.234, 1.383, 7.406], [1.034, 8.308, 5.181], [2.86, 6.187, 1.686], [6.646, 10.025, 4.878], [6.838, 4.217, 5.803], [8.603, 3.767, 0.49], [1.869, 4.312, 6.978], [8.881, 3.684, 7.373], [4.17, 0.558, 2.134], [7.894, 6.174, 7.516], [9.553, 0.338, 4.151], [0.136, 2.791, 4.637], [9.09, 8.681, 1.692], [7.953, 7.926, 4.274], [4.222, 1.795, 4.539], [6.127, 4.702, 0.847], [2.462, 7.991, 9.156], [10.114, 2.035, 9.639], [1.808, 4.961, 4.363], [9.921, 2.127, 2.132], [5.156, 1.529, 0.074], [10.014, 6.306, 2.791], [6.852, 10.099, 1.509], [3.744, 4.359, 9.714], [1.856, 1.072, 3.406], [2.931, 6.648, 6.062], [7.848, 8.223, 9.207], [1.158, 4.066, 0.874], [3.232, 7.918, 3.645], [7.824, 4.462, 2.94], [3.311, 2.982, 2.299], [6.151, 2.344, 2.487], [7.368, 0.991, 9.015], [0.315, 9.616, 9.488]], "Si": [[5.708, 1.101, 1.637], [0.299, 1.562, 3.613], [8.156, 4.877, 6.509], [4.013, 7.013, 2.482], [8.491, 7.628, 7.872], [2.629, 8.031, 5.139], [5.296, 4.833, 9.56], [3.385, 1.615, 3.196], [5.768, 0.767, 8.815], [7.641, 4.806, 1.4], [9.453, 7.134, 1.539], [0.85, 8.065, 9.249], [7.142, 8.613, 5.488], [2.66, 4.975, 5.751], [0.987, 0.918, 8.941], [10.07, 3.038, 0.798]], "Y": [[4.33, 7.725, 7.614], [5.684, 4.04, 3.84]]}}, "structure_relaxed_by_dft": {"cubic_cell_side_angstrom": 10.133, "positions_angstrom": {"Mg": [[3.642, 9.397, 0.324], [5.33, 3.371, 6.884], [7.958, 9.617, 3.171], [7.908, 2.892, 8.835], [2.215, 5.604, 10.09], [9.675, 4.52, 3.862], [6.246, 7.67, 0.185], [10.133, 9.819, 5.965], [2.318, 4.645, 2.582], [3.379, 2.581, 0.306], [9.728, 7.137, 4.57], [8.342, 9.809, 0.114], [0.487, 3.059, 6.604], [4.876, 0.397, 5.642]], "O": [[8.049, 6.356, 1.038], [6.022, 7.848, 6.333], [0.015, 7.554, 7.972], [8.436, 8.732, 6.605], [4.16, 4.356, 5.671], [5.14, 9.391, 9.028], [9.224, 5.468, 5.449], [6.15, 3.851, 8.586], [0.431, 7.032, 0.317], [0.722, 1.045, 7.355], [2.415, 1.004, 9.659], [4.694, 8.012, 1.385], [4.903, 5.912, 3.176], [5.285, 6.384, 9.123], [3.471, 9.145, 6.006], [5.242, 1.398, 7.392], [1.037, 8.327, 5.195], [2.826, 6.223, 1.643], [6.622, 9.987, 4.876], [6.857, 4.209, 5.824], [8.596, 3.777, 0.493], [1.862, 4.347, 7.002], [8.904, 3.662, 7.372], [4.165, 0.566, 2.095], [7.92, 6.145, 7.539], [9.538, 0.344, 4.138], [0.172, 2.787, 4.647], [9.06, 8.693, 1.693], [7.954, 7.918, 4.249], [4.236, 1.814, 4.5], [6.117, 4.713, 0.873], [2.454, 7.989, 9.172], [10.08, 2.042, 9.637], [1.815, 4.962, 4.375], [9.94, 2.154, 2.144], [5.172, 1.555, 0.05], [10.011, 6.305, 2.798], [6.846, 10.118, 1.502], [3.763, 4.341, 9.7], [1.866, 1.055, 3.421], [2.943, 6.663, 6.052], [7.821, 8.223, 9.186], [1.162, 4.066, 0.855], [3.212, 7.926, 3.63], [7.842, 4.467, 2.955], [3.288, 2.984, 2.285], [6.131, 2.365, 2.48], [7.378, 0.977, 8.986], [0.294, 9.617, 9.504]], "Si": [[5.708, 1.13, 1.62], [0.314, 1.56, 3.619], [8.184, 4.862, 6.519], [3.978, 7.018, 2.468], [8.49, 7.617, 7.862], [2.631, 8.05, 5.135], [5.314, 4.823, 9.568], [3.383, 1.621, 3.173], [5.77, 0.772, 8.793], [7.634, 4.809, 1.421], [9.436, 7.142, 1.555], [0.844, 8.07, 9.255], [7.141, 8.583, 5.473], [2.66, 4.986, 5.763], [0.965, 0.915, 8.953], [10.063, 3.047, 0.802]], "Y": [[4.352, 7.721, 7.583], [5.685, 4.058, 3.873]]}}, "run_times": ["a learned potential's quench at 7 K/ps in LAMMPS, 4 melts to a run, 4 runs (400 to 402 atoms): 3,370 to 5,062 s each on 4 vCPUs (AMD EPYC, Intel Xeon).", "a learned potential's quench of 6 small cells in LAMMPS (79 atoms): 277 s on 4 vCPUs (AMD EPYC).", "r²SCAN relaxation, 6 runs (79 to 81 atoms): 17 to 78 s each on 16 vCPUs (AMD EPYC).", "r²SCAN single point, 6 runs (79 to 81 atoms): 5 to 7 s each on 16 vCPUs (AMD EPYC).", "HSE06 single point, 6 runs (79 to 81 atoms): 14 to 26 s each on 16 vCPUs (AMD EPYC, Intel Xeon)."]}